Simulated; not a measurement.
{"formula": "CuSbTe", "space_group": "Pnma", "property": "Bader charges", "method": {"name": "r²SCAN+rVV10, with Bader's analysis of the density", "program": "our DFT code", "known_error": "In our tests on over 100 crystals, our DFT code's and VASP's mean charges of an element differed by 0.01 e in the median, and by about 0.3 e at most, in perchlorates, where our DFT code's match a calculation with all the electrons."}, "notes": ["A Bader charge is not an oxidation state: in a salt it's usually smaller, and in an alloy it also counts how the atoms share the space.", "Our own script averages the atoms' charges, and gives any maximum of the density on a bond between two like atoms of a non-metal or metalloid to those atoms.", "Electrons between the atoms, as in an electride, count as an atom's unless the density has a maximum there.", "The values leave out spin–orbit coupling.", "The remaining notes are on the crystal's structure and ground state.", "r²SCAN+rVV10 puts Cu's and Ag's filled d levels too high, so such a compound's gap is typically 0.6 to 1.1 eV too narrow, and can close."], "values": {"mean_charges_e": {"Cu": 0.15, "Sb": 0.18, "Te": -0.33}, "mean_basin_volumes_Å3": {"Cu": 17.1, "Sb": 31.7, "Te": 35.0}}, "structure": {"cell": {"a": 12.854, "b": 4.302, "c": 6.067}, "sites": [["Cu", "4c", 0.1763, 0.25, 0.0892], ["Sb", "4c", 0.0218, 0.25, 0.3492], ["Te", "4c", 0.3265, 0.25, 0.365]], "relaxed_in": "r²SCAN+rVV10", "starting_structure": "a guess, made by putting other elements into another crystal's structure, and relaxing or resizing it with learned potentials"}, "ground_state": {"method": "r²SCAN+rVV10", "program": "our DFT code", "energy_above_hull_meV_per_atom": 20, "magnetic_order": "none"}, "run_times": {"this_property": ["Our DFT code, r²SCAN+rVV10 single point with Bader charges (12 atoms, 270 k-points): 18 s on 16 vCPUs (AMD EPYC)."]}}